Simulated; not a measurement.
{"material": "amorphous Si₆₅Al₂₉Ta₆ oxide", "family": "silicate, aluminate and oxynitride glasses", "design": {"Al": 29, "Mg": 0, "Sr": 0, "La": 0, "Y": 0, "Sc": 0, "Ta": 6, "Ti": 0, "nitrogen": 0}, "nominal_atomic_percent": {"Si": 22.53, "Al": 10.05, "Ta": 2.08, "O": 65.34}, "method": "One small cell of this glass, which a learned potential quenched from the melt. r²SCAN in the DFT code relaxed the atoms without spin, in a cell whose volume the potential had set, and HSE06 was run on the result. A gap lies between a cell's highest filled and lowest empty levels at Γ, so tail and defect states count. The formation energy is from the elements' crystals and O₂ and N₂ molecules, with no correction. The quench is many orders of magnitude faster than any real melt's, and the glass has no hydrogen or pores, so a deposited film may be denser or lighter. This composition may crystallise or unmix when it is really melted.", "check_against_measurements": "None of these values has been checked against measurements.", "atoms_in_the_cell": {"Al": 8, "O": 53, "Si": 18, "Ta": 2}, "shows_crystalline_order": false, "formation_energy_ev_per_atom": -2.97, "r2scan_gap_ev": 4.094, "hse06_gap_ev": 5.312, "relaxation": {"converged": true, "steps": 5, "energy_change_ev": -0.09, "largest_force_left_ev_per_angstrom": 0.058}, "structure_from_the_learned_potential": {"cubic_cell_side_angstrom": 10.577, "positions_angstrom": {"Al": [[2.581, 9.391, 9.202], [4.763, 9.509, 2.789], [3.253, 6.389, 2.095], [7.801, 9.076, 2.667], [2.192, 4.915, 6.906], [6.233, 6.536, 2.525], [4.361, 0.269, 10.522], [9.381, 9.712, 5.681]], "O": [[9.885, 1.75, 10.217], [3.436, 8.185, 2.095], [9.189, 6.185, 5.514], [8.657, 8.67, 4.276], [4.617, 1.738, 9.717], [0.251, 4.431, 4.532], [3.333, 6.239, 0.385], [9.472, 7.314, 8.728], [7.677, 0.22, 2.513], [2.048, 5.387, 2.765], [7.008, 8.377, 9.073], [4.623, 6.052, 3.282], [5.143, 7.173, 5.505], [8.331, 1.676, 8.063], [8.457, 8.941, 6.91], [0.891, 8.952, 1.866], [7.624, 6.389, 3.497], [6.604, 2.579, 1.73], [8.897, 8.436, 1.484], [2.313, 3.207, 6.67], [0.356, 4.558, 9.799], [3.1, 5.577, 5.574], [5.235, 9.595, 4.466], [3.084, 8.896, 5.834], [8.595, 4.078, 0.895], [0.183, 6.761, 0.53], [2.449, 5.719, 8.486], [9.146, 0.864, 5.668], [1.649, 7.968, 9.271], [0.502, 9.389, 5.836], [10.228, 6.923, 3.138], [4.454, 9.388, 9.456], [6.624, 3.536, 9.89], [2.158, 0.827, 5.49], [9.238, 3.538, 6.415], [2.661, 10.173, 0.265], [7.031, 2.373, 5.777], [4.229, 4.316, 9.539], [3.171, 10.464, 2.756], [7.423, 0.874, 10.471], [6.178, 8.328, 2.351], [2.342, 2.99, 3.993], [5.376, 9.048, 7.141], [5.432, 3.167, 7.591], [4.818, 6.898, 8.806], [9.164, 9.948, 9.225], [4.411, 2.187, 5.377], [6.287, 5.3, 1.311], [5.549, 4.556, 5.308], [0.59, 3.361, 2.08], [0.475, 5.374, 7.077], [2.126, 10.285, 7.84], [5.373, 0.163, 1.385]], "Si": [[2.779, 2.299, 5.412], [10.326, 7.769, 1.732], [1.923, 9.994, 6.252], [3.758, 5.839, 9.49], [10.04, 4.847, 5.894], [8.939, 6.998, 4.145], [8.479, 2.077, 6.461], [2.395, 9.474, 1.793], [8.687, 0.899, 9.44], [5.607, 3.066, 5.999], [5.47, 8.381, 8.599], [6.947, 3.93, 0.851], [4.701, 8.735, 5.697], [1.347, 4.1, 3.383], [8.519, 8.639, 8.46], [5.218, 3.118, 9.17], [4.553, 5.793, 4.955], [6.83, 0.996, 1.413]], "Ta": [[0.52, 6.505, 9.232], [10.244, 3.406, 0.459]]}}, "structure_relaxed_by_dft": {"cubic_cell_side_angstrom": 10.577, "positions_angstrom": {"Al": [[2.563, 9.389, 9.193], [4.756, 9.509, 2.806], [3.268, 6.386, 2.098], [7.799, 9.086, 2.678], [2.192, 4.905, 6.898], [6.249, 6.529, 2.535], [4.369, 0.257, 10.521], [9.388, 9.722, 5.682]], "O": [[9.859, 1.767, 10.262], [3.434, 8.186, 2.104], [9.202, 6.183, 5.511], [8.672, 8.665, 4.271], [4.623, 1.725, 9.716], [0.29, 4.436, 4.558], [3.336, 6.244, 0.38], [9.487, 7.332, 8.737], [7.667, 0.229, 2.526], [2.054, 5.393, 2.761], [7.011, 8.375, 9.074], [4.635, 6.041, 3.277], [5.147, 7.177, 5.492], [8.339, 1.676, 8.072], [8.454, 8.954, 6.921], [0.895, 8.941, 1.839], [7.665, 6.372, 3.463], [6.589, 2.578, 1.73], [8.893, 8.449, 1.483], [2.322, 3.205, 6.659], [0.321, 4.54, 9.781], [3.089, 5.585, 5.573], [5.235, 9.61, 4.473], [3.084, 8.89, 5.814], [8.573, 4.095, 0.918], [0.161, 6.75, 0.516], [2.439, 5.715, 8.5], [9.158, 0.872, 5.68], [1.599, 7.977, 9.259], [0.5, 9.384, 5.844], [10.245, 6.939, 3.128], [4.447, 9.362, 9.46], [6.626, 3.529, 9.885], [2.159, 0.823, 5.472], [9.25, 3.543, 6.416], [2.656, 10.175, 0.258], [7.039, 2.379, 5.778], [4.234, 4.31, 9.552], [3.17, 10.468, 2.754], [7.416, 0.865, 10.478], [6.18, 8.323, 2.368], [2.371, 2.997, 3.983], [5.371, 9.044, 7.135], [5.421, 3.17, 7.587], [4.808, 6.89, 8.789], [9.16, 9.957, 9.237], [4.418, 2.17, 5.375], [6.268, 5.294, 1.301], [5.538, 4.553, 5.314], [0.576, 3.384, 2.088], [0.474, 5.394, 7.087], [2.146, 10.275, 7.824], [5.373, 0.153, 1.386]], "Si": [[2.791, 2.295, 5.406], [10.317, 7.775, 1.724], [1.932, 9.99, 6.233], [3.764, 5.832, 9.49], [10.05, 4.848, 5.897], [8.958, 6.994, 4.139], [8.482, 2.083, 6.463], [2.402, 9.471, 1.795], [8.681, 0.909, 9.454], [5.604, 3.065, 5.991], [5.47, 8.368, 8.585], [6.922, 3.922, 0.846], [4.695, 8.732, 5.688], [1.367, 4.104, 3.391], [8.518, 8.656, 8.463], [5.223, 3.111, 9.164], [4.546, 5.787, 4.959], [6.826, 0.994, 1.42]], "Ta": [[0.513, 6.495, 9.231], [10.219, 3.428, 0.483]]}}, "run_times": ["a learned potential's quench at 7 K/ps in LAMMPS, 4 melts to a run, 4 runs (398 to 404 atoms): 4,171 to 4,236 s each on 4 vCPUs (AMD EPYC).", "a learned potential's quench of 6 small cells in LAMMPS (81 atoms): 181 s on 4 vCPUs (AMD EPYC).", "r²SCAN relaxation, 6 runs (81 to 83 atoms): 27 to 106 s each on 16 vCPUs (AMD EPYC, Intel Xeon).", "r²SCAN single point, 6 runs (81 to 83 atoms): 7 to 22 s each on 16 vCPUs (AMD EPYC).", "HSE06 single point, 6 runs (81 to 83 atoms): 15 to 29 s each on 16 vCPUs (AMD EPYC)."]}